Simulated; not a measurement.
{"material": "P6₃/mmc MoSe₂(0001) on F-43m ZnSe(110)", "family": "junctions of semiconductors and insulators", "design": {"substrate": "ZnSe", "film": "MoSe2", "fit": 1}, "method": "One abrupt interface between two stoichiometric slabs in vacuum, at 0 K, with the film strained to the substrate. Indices are on the axes of each space group's standard setting. Each crystal was relaxed beforehand in r²SCAN+rVV10 in VASP. The learned potential PET-MAD ranked its faces and endings, and with D3 chose the arrangement, and but for magnetic metals and some other magnets set the film's thinning and inner displacements and each slab's far face, which DFT holds as they are. r²SCAN+rVV10 in our DFT code (PAW, 480 eV, dipole correction) relaxed up to 6 Å on each side of the interface, and the same atoms of each slab alone, for up to three pairs of endings. The values are those of the pair with the highest work of separation less the cost of its two cuts, which is the potential's less what the bare slabs gain in DFT. Band edges are those of the unstrained bulk crystals in HSE06, plus any spin–orbit shift from r²SCAN in VASP, lined up by the atoms' potentials in each slab's middle, and followed to the interface along any field there.", "check_against_measurements": {"summary": "The valence offsets were compared with published measurements on 103 pairs, whatever face was measured, and the conduction offsets on 40, many of them derived from measured gaps. They were 0.91 and 0.93 eV off (root mean square). Half of the valence offsets were within 0.38 eV, but 19 missed by over 1 eV, and the worst by 3.9 eV. Sorted afterwards, those with a face that is said to be made neutral by a partly filled plane, or with a warning of a field, did no better than predicting no change, and those with a gap of over 6 eV were about 1.2 eV off. The work and the dipole are unchecked. About a fifth of the library was added after this comparison: most of its magnets, ordered alloys and semimetals, every crystal of over 24 atoms, and those with Pr, Nd or a noble gas.", "properties": {"valence offset": {"bar": "missed, with a mean error in a change of 0.92 eV, against a bar of 0.35 and 1.76 for predicting no change", "least_change_taken_as_resolved": "0.95 eV"}, "conduction offset": {"bar": "missed, with a mean error in a change of 0.70 eV, against a bar of 0.35 and 1.42 for predicting no change", "least_change_taken_as_resolved": "0.95 eV"}}}, "known_limit": "Our DFT code often warns that a k-mesh, which is shifted off Γ, lacks the crystal's symmetry. For 107 bulk crystals with that warning, the HSE06 gaps were within 0.1 eV of VASP's. Its effect on the slabs is untested.", "warnings": ["Nothing tests how far the two crystals would react in time, or whether this interface could be grown. Other faces, endings or oxygen contents can give very different values."], "substrate": {"formula": "ZnSe", "space_group": "F-43m", "lattice_lengths_A": [5.645, 5.645, 5.645], "face": "(110)", "cells_in_the_ending": 1, "outer_planes_before_relaxing": "ZnSe, ZnSe at 2.0 Å", "on_the_relaxed_bare_face": "each element's outermost atom lies at a depth of 0.0 Å for Se and 0.6 Å for Zn", "hse06_gap_eV": 2.34, "r2scan_rvv10_gap_without_spin_orbit_coupling_eV": 1.87, "spin_orbit_coupling_included": true, "bare_ionisation_energy_eV": 6.18, "bare_electron_affinity_eV": 3.84}, "film": {"formula": "MoSe2", "space_group": "P6_3/mmc", "lattice_lengths_A": [3.31, 3.31, 13.126], "face": "(0001)", "cells_in_the_ending": 1, "outer_planes_before_relaxing": "Se, Mo at 1.7 Å", "on_the_relaxed_bare_face": "each element's outermost atom lies at a depth of 0.0 Å for Se and 1.7 Å for Mo", "note": "The lattice lengths are the unstrained crystal's, and the bare levels the strained film's.", "hse06_gap_eV": 1.4, "r2scan_rvv10_gap_without_spin_orbit_coupling_eV": 1.0, "spin_orbit_coupling_included": true, "bare_ionisation_energy_eV": 5.28, "bare_electron_affinity_eV": 3.88}, "fit": "10 cells of MoSe₂(0001) on 4 of ZnSe(110), with [1-100] along [001], in 90.1 Å² and 200 atoms; the film is strained by −1.5% and −3.5% in the plane and +1.7% along its normal", "values": {"valence_offset_eV": 0.88, "conduction_offset_eV": -0.06, "work_of_separation_J_per_m2": 0.24, "shortest_distance_across_A": 3.53, "interface_dipole_eV": -0.02, "alignment": "between types I and II, as the two conduction edges are nearly level"}, "standard_errors": {}, "definitions": {"valence_offset_eV": "The film's valence edge less the substrate's.", "conduction_offset_eV": "The film's conduction edge less the substrate's.", "work_of_separation_J_per_m2": "The energy to part the interface into two relaxed slabs, with the film still strained.", "shortest_distance_across_A": "The shortest distance between an atom of the substrate and one of the film.", "interface_dipole_eV": "How far joining raises the film's levels against the substrate's, from where a common vacuum level puts them."}, "search": ["the learned potential PET-MAD, with D3's dispersion, relaxed 32 placings, and has a work of separation of 0.30 J/m² for this one", "ZnSe ends, before relaxing and in one cell of its face, in ZnSe, ZnSe at 2.0 Å", "MoSe₂ ends, before relaxing and in one cell of its face, in Se, Mo at 1.7 Å"], "other_endings": [], "bonding": "shortest distance across 3.53 Å (Se–Se, the film's atom first); contacts within 1.17 times their covalent radii and 0.7 Å of both atoms' shortest: none", "structure": {"cell_A": [[0.0, 5.645, 0.0], [-15.966, 0.0, 0.0], [0.0, 0.0, 60.48]], "symbols": "Zn Se Zn Se Zn Se Zn Se Zn Se Zn Se Zn Se Zn Se Zn Se Zn Se Zn Se Zn Se Zn Se Zn Se Zn Se Zn Se Zn Se Zn Se Zn Se Zn Se Zn Se Zn Se Zn Se Zn Se Zn Se Zn Se Zn Se Zn Se Zn Se Zn Se Zn Se Zn Se Zn Se Zn Se Zn Se Zn Se Zn Se Zn Se Zn Se Zn Se Se Mo Se Se Mo Se Se Mo Se Se Mo Se Se Mo Se Se Mo Se Se Mo Se Se Mo Se Se Mo Se Se Mo Se Se Mo Se Se Mo Se Se Mo Se Se Mo Se Se Mo Se Se Mo Se Se Mo Se Se Mo Se Se Mo Se Se Mo Se Se Mo Se Se Mo Se Se Mo Se Se Mo Se Se Mo Se Se Mo Se Se Mo Se Se Mo Se Se Mo Se Se Mo Se Se Mo Se Se Mo Se Se Mo Se Se Mo Se Se Mo Se Se Mo Se Se Mo Se Se Mo Se Se Mo Se Se Mo Se", "substrate_atoms": 80, "positions_from_the_learned_potential_A": [[-9.98, 3.24, 8.46], [-7.99, 4.36, 7.83], [-11.97, 5.63, 9.9], [-9.98, 1.41, 10.0], [-9.98, 2.83, 12.0], [-11.97, 4.25, 11.95], [-11.97, 0.0, 13.97], [-9.98, 1.41, 13.97], [-9.98, 2.82, 15.96], [-11.97, 4.23, 15.96], [-11.97, 0.0, 17.96], [-9.98, 1.41, 17.96], [-9.98, 2.82, 19.95], [-11.97, 4.23, 19.95], [-11.97, 0.01, 21.93], [-9.98, 1.42, 21.96], [-9.97, 2.81, 24.0], [-11.97, 4.22, 23.93], [-11.98, 0.38, 25.49], [-9.98, 1.52, 26.06], [-5.99, 3.24, 8.46], [-3.99, 4.36, 7.83], [-7.98, 5.63, 9.9], [-5.99, 1.41, 10.0], [-5.99, 2.83, 12.0], [-7.98, 4.25, 11.95], [-7.98, 0.0, 13.97], [-5.99, 1.41, 13.97], [-5.99, 2.82, 15.96], [-7.98, 4.23, 15.96], [-7.98, 0.0, 17.96], [-5.99, 1.41, 17.96], [-5.99, 2.82, 19.95], [-7.98, 4.23, 19.95], [-7.98, 0.01, 21.93], [-5.99, 1.42, 21.97], [-5.99, 2.8, 24.01], [-7.98, 4.22, 23.93], [-7.98, 0.37, 25.5], [-5.98, 1.51, 26.06], [-2.0, 3.24, 8.46], [-0.0, 4.36, 7.83], [-3.99, 5.63, 9.9], [-2.0, 1.41, 10.0], [-1.99, 2.83, 12.0], [-3.99, 4.25, 11.95], [-3.99, 0.0, 13.97], [-2.0, 1.41, 13.97], [-2.0, 2.82, 15.96], [-3.99, 4.23, 15.96], [-3.99, 0.0, 17.96], [-2.0, 1.41, 17.96], [-2.0, 2.82, 19.95], [-3.99, 4.23, 19.95], [-3.99, 0.01, 21.93], [-2.0, 1.42, 21.97], [-2.0, 2.81, 24.0], [-3.99, 4.22, 23.93], [-3.99, 0.37, 25.5], [-1.99, 1.52, 26.06], [-13.97, 3.24, 8.46], [-11.98, 4.36, 7.83], [-15.96, 5.63, 9.9], [-13.97, 1.41, 10.0], [-13.97, 2.83, 12.0], [-15.97, 4.25, 11.95], [0.0, 0.0, 13.97], [-13.97, 1.41, 13.97], [-13.97, 2.82, 15.96], [0.0, 4.23, 15.96], [0.0, 0.0, 17.96], [-13.97, 1.41, 17.96], [-13.97, 2.82, 19.95], [0.0, 4.23, 19.95], [-15.96, 0.01, 21.93], [-13.97, 1.42, 21.96], [-13.97, 2.81, 24.0], [-0.0, 4.23, 23.93], [-15.96, 0.38, 25.49], [-13.97, 1.53, 26.07], [-5.96, 4.86, 52.65], [-4.36, 0.16, 50.97], [-5.96, 4.86, 49.29], [-4.37, 0.13, 45.99], [-5.96, 4.83, 44.3], [-4.37, 0.13, 42.61], [-5.96, 4.84, 39.31], [-4.36, 0.14, 37.62], [-5.96, 4.84, 35.94], [-4.36, 0.14, 32.64], [-5.96, 4.84, 30.96], [-4.35, 0.13, 29.27], [-9.15, 4.86, 52.65], [-7.55, 0.16, 50.97], [-9.15, 4.86, 49.29], [-7.56, 0.13, 45.99], [-9.16, 4.83, 44.3], [-7.56, 0.13, 42.61], [-9.15, 4.84, 39.31], [-7.56, 0.14, 37.62], [-9.15, 4.84, 35.94], [-7.55, 0.14, 32.64], [-9.15, 4.83, 30.97], [-7.56, 0.13, 29.27], [-7.55, 2.03, 52.65], [-5.96, 2.98, 50.97], [-7.56, 2.03, 49.29], [-5.96, 2.96, 45.99], [-7.56, 2.01, 44.3], [-5.96, 2.96, 42.61], [-7.56, 2.02, 39.31], [-5.96, 2.96, 37.62], [-7.56, 2.02, 35.94], [-5.96, 2.96, 32.63], [-7.55, 2.01, 30.96], [-5.96, 2.97, 29.29], [-12.34, 4.86, 52.65], [-10.75, 0.16, 50.97], [-12.35, 4.86, 49.29], [-10.75, 0.13, 45.99], [-12.35, 4.83, 44.3], [-10.75, 0.13, 42.61], [-12.34, 4.84, 39.31], [-10.75, 0.14, 37.62], [-12.35, 4.84, 35.94], [-10.75, 0.13, 32.64], [-12.34, 4.82, 30.97], [-10.76, 0.12, 29.29], [-10.75, 2.03, 52.65], [-9.15, 2.98, 50.97], [-10.75, 2.03, 49.29], [-9.15, 2.96, 45.99], [-10.75, 2.01, 44.3], [-9.16, 2.96, 42.61], [-10.75, 2.02, 39.31], [-9.15, 2.96, 37.62], [-10.75, 2.02, 35.94], [-9.15, 2.95, 32.64], [-10.75, 2.0, 30.96], [-9.15, 2.96, 29.28], [-15.54, 4.86, 52.65], [-13.94, 0.16, 50.97], [-15.54, 4.86, 49.29], [-13.94, 0.13, 45.99], [-15.54, 4.83, 44.3], [-13.95, 0.13, 42.61], [-15.54, 4.84, 39.31], [-13.94, 0.14, 37.62], [-15.54, 4.84, 35.94], [-13.94, 0.13, 32.64], [-15.54, 4.81, 30.97], [-13.94, 0.11, 29.29], [-13.94, 2.03, 52.65], [-12.34, 2.98, 50.97], [-13.94, 2.03, 49.29], [-12.35, 2.96, 45.99], [-13.95, 2.01, 44.3], [-12.35, 2.96, 42.61], [-13.94, 2.02, 39.31], [-12.35, 2.96, 37.62], [-13.94, 2.02, 35.94], [-12.34, 2.94, 32.64], [-13.94, 2.0, 30.96], [-12.34, 2.95, 29.27], [-2.76, 4.86, 52.65], [-1.17, 0.16, 50.97], [-2.77, 4.86, 49.29], [-1.17, 0.13, 45.99], [-2.77, 4.83, 44.3], [-1.17, 0.13, 42.61], [-2.77, 4.84, 39.31], [-1.17, 0.14, 37.62], [-2.77, 4.84, 35.94], [-1.17, 0.13, 32.64], [-2.76, 4.83, 30.96], [-1.16, 0.12, 29.28], [-1.17, 2.03, 52.65], [-15.54, 2.98, 50.97], [-1.17, 2.03, 49.29], [-15.54, 2.96, 45.99], [-1.17, 2.01, 44.3], [-15.54, 2.96, 42.61], [-1.17, 2.02, 39.31], [-15.54, 2.96, 37.62], [-1.17, 2.02, 35.94], [-15.54, 2.94, 32.64], [-1.17, 2.0, 30.96], [-15.54, 2.95, 29.27], [-4.36, 2.03, 52.65], [-2.77, 2.98, 50.97], [-4.36, 2.03, 49.29], [-2.77, 2.96, 45.99], [-4.37, 2.01, 44.3], [-2.77, 2.96, 42.61], [-4.36, 2.02, 39.31], [-2.77, 2.96, 37.62], [-4.36, 2.02, 35.94], [-2.76, 2.95, 32.64], [-4.36, 2.01, 30.96], [-2.76, 2.96, 29.28]], "relaxed_positions_A": [[-9.98, 3.24, 8.46], [-7.99, 4.36, 7.83], [-11.97, 5.63, 9.9], [-9.98, 1.41, 10.0], [-9.98, 2.83, 12.0], [-11.97, 4.25, 11.95], [-11.97, 0.0, 13.97], [-9.98, 1.41, 13.97], [-9.98, 2.82, 15.96], [-11.97, 4.23, 15.96], [-11.97, 0.0, 17.96], [-9.98, 1.41, 17.96], [-9.98, 2.82, 19.95], [-11.97, 4.23, 19.95], [-11.97, 0.01, 21.93], [-9.98, 1.43, 21.96], [-9.97, 2.8, 24.01], [-11.97, 4.22, 23.92], [-11.98, 0.39, 25.47], [-9.98, 1.53, 26.07], [-5.99, 3.24, 8.46], [-3.99, 4.36, 7.83], [-7.98, 5.63, 9.9], [-5.99, 1.41, 10.0], [-5.99, 2.83, 12.0], [-7.98, 4.25, 11.95], [-7.98, 0.0, 13.97], [-5.99, 1.41, 13.97], [-5.99, 2.82, 15.96], [-7.98, 4.23, 15.96], [-7.98, 0.0, 17.96], [-5.99, 1.41, 17.96], [-5.99, 2.82, 19.95], [-7.98, 4.23, 19.95], [-7.98, 0.01, 21.93], [-5.99, 1.43, 21.96], [-5.99, 2.8, 24.01], [-7.98, 4.22, 23.92], [-7.99, 0.38, 25.49], [-5.99, 1.51, 26.07], [-2.0, 3.24, 8.46], [-0.0, 4.36, 7.83], [-3.99, 5.63, 9.9], [-2.0, 1.41, 10.0], [-1.99, 2.83, 12.0], [-3.99, 4.25, 11.95], [-3.99, 0.0, 13.97], [-2.0, 1.41, 13.97], [-2.0, 2.82, 15.96], [-3.99, 4.23, 15.96], [-3.99, 0.0, 17.96], [-2.0, 1.41, 17.96], [-2.0, 2.82, 19.95], [-3.99, 4.23, 19.95], [-3.99, 0.01, 21.93], [-2.0, 1.43, 21.96], [-2.0, 2.8, 24.01], [-3.99, 4.22, 23.92], [-3.98, 0.38, 25.49], [-1.99, 1.53, 26.07], [-13.97, 3.24, 8.46], [-11.98, 4.36, 7.83], [-15.96, 5.63, 9.9], [-13.97, 1.41, 10.0], [-13.97, 2.83, 12.0], [-15.97, 4.25, 11.95], [0.0, 0.0, 13.97], [-13.97, 1.41, 13.97], [-13.97, 2.82, 15.96], [0.0, 4.23, 15.96], [0.0, 0.0, 17.96], [-13.97, 1.41, 17.96], [-13.97, 2.82, 19.95], [0.0, 4.23, 19.95], [-15.97, 0.01, 21.93], [-13.97, 1.43, 21.96], [-13.97, 2.81, 24.01], [-0.0, 4.22, 23.92], [-15.96, 0.39, 25.47], [-13.97, 1.54, 26.07], [-5.96, 4.85, 52.63], [-4.36, 0.16, 50.95], [-5.96, 4.85, 49.27], [-4.37, 0.13, 45.97], [-5.96, 4.83, 44.28], [-4.37, 0.13, 42.6], [-5.96, 4.84, 39.29], [-4.36, 0.14, 37.61], [-5.96, 4.84, 35.92], [-4.36, 0.14, 32.66], [-5.96, 4.84, 30.98], [-4.35, 0.13, 29.29], [-9.15, 4.85, 52.63], [-7.56, 0.16, 50.95], [-9.15, 4.85, 49.27], [-7.56, 0.13, 45.97], [-9.16, 4.83, 44.28], [-7.56, 0.13, 42.6], [-9.15, 4.84, 39.29], [-7.56, 0.14, 37.61], [-9.15, 4.84, 35.92], [-7.55, 0.14, 32.66], [-9.15, 4.83, 30.98], [-7.56, 0.13, 29.29], [-7.55, 2.03, 52.63], [-5.96, 2.98, 50.95], [-7.56, 2.03, 49.27], [-5.96, 2.95, 45.97], [-7.56, 2.01, 44.28], [-5.96, 2.95, 42.6], [-7.56, 2.01, 39.29], [-5.96, 2.96, 37.61], [-7.56, 2.01, 35.92], [-5.96, 2.96, 32.66], [-7.55, 2.01, 30.97], [-5.96, 2.97, 29.3], [-12.34, 4.85, 52.63], [-10.75, 0.16, 50.95], [-12.35, 4.85, 49.27], [-10.75, 0.13, 45.97], [-12.35, 4.83, 44.28], [-10.75, 0.13, 42.6], [-12.35, 4.84, 39.29], [-10.75, 0.14, 37.61], [-12.35, 4.84, 35.92], [-10.75, 0.13, 32.66], [-12.34, 4.82, 30.99], [-10.75, 0.12, 29.3], [-10.75, 2.03, 52.63], [-9.15, 2.98, 50.95], [-10.75, 2.03, 49.27], [-9.16, 2.95, 45.97], [-10.75, 2.01, 44.28], [-9.16, 2.95, 42.6], [-10.75, 2.01, 39.29], [-9.15, 2.96, 37.61], [-10.75, 2.01, 35.92], [-9.15, 2.95, 32.66], [-10.74, 2.0, 30.97], [-9.15, 2.96, 29.29], [-15.54, 4.85, 52.63], [-13.94, 0.16, 50.95], [-15.54, 4.85, 49.27], [-13.95, 0.13, 45.97], [-15.54, 4.83, 44.28], [-13.95, 0.13, 42.6], [-15.54, 4.84, 39.29], [-13.94, 0.14, 37.61], [-15.54, 4.84, 35.92], [-13.94, 0.13, 32.66], [-15.54, 4.82, 30.98], [-13.94, 0.11, 29.3], [-13.94, 2.03, 52.63], [-12.35, 2.98, 50.95], [-13.94, 2.03, 49.27], [-12.35, 2.95, 45.97], [-13.95, 2.01, 44.28], [-12.35, 2.95, 42.6], [-13.94, 2.01, 39.29], [-12.35, 2.96, 37.61], [-13.94, 2.01, 35.92], [-12.34, 2.94, 32.66], [-13.94, 2.0, 30.97], [-12.34, 2.95, 29.28], [-2.76, 4.85, 52.63], [-1.17, 0.16, 50.95], [-2.77, 4.85, 49.27], [-1.17, 0.13, 45.97], [-2.77, 4.83, 44.28], [-1.17, 0.13, 42.6], [-2.77, 4.84, 39.29], [-1.17, 0.14, 37.61], [-2.77, 4.84, 35.92], [-1.17, 0.13, 32.66], [-2.76, 4.83, 30.98], [-1.16, 0.12, 29.3], [-1.17, 2.03, 52.63], [-15.54, 2.98, 50.95], [-1.17, 2.03, 49.27], [-15.54, 2.95, 45.97], [-1.17, 2.01, 44.28], [-15.54, 2.95, 42.6], [-1.17, 2.01, 39.29], [-15.54, 2.96, 37.61], [-1.17, 2.01, 35.92], [-15.54, 2.94, 32.66], [-1.17, 2.0, 30.97], [-15.54, 2.95, 29.28], [-4.36, 2.03, 52.63], [-2.77, 2.98, 50.95], [-4.36, 2.03, 49.27], [-2.77, 2.95, 45.97], [-4.37, 2.01, 44.28], [-2.77, 2.95, 42.6], [-4.36, 2.01, 39.29], [-2.77, 2.96, 37.61], [-4.36, 2.01, 35.92], [-2.76, 2.95, 32.66], [-4.36, 2.01, 30.97], [-2.77, 2.97, 29.29]], "largest_force_eV_per_A": 0.02}, "run_times": ["structure search with the learned potential PET-MAD and D3 (200 atoms): 326 s on 16 vCPUs (AMD EPYC).", "r²SCAN+rVV10 potentials and edges of a bulk crystal in our DFT code, 2 runs (2 to 6 atoms): 5 s each on 16 vCPUs (AMD EPYC, Intel Xeon).", "HSE06 band edges of a bulk crystal in our DFT code, 2 runs (2 to 6 atoms): 6 to 9 s each on 16 vCPUs (AMD EPYC).", "r²SCAN+rVV10 relaxation of a slab in our DFT code, 3 runs (80 to 200 atoms): 79 to 1,309 s each on 16 vCPUs (AMD EPYC).", "r²SCAN+rVV10 single point of a slab in our DFT code, 3 runs (80 to 200 atoms): 67 to 664 s each on 16 vCPUs (AMD EPYC)."]}